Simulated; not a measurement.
{"formula": "BiF3", "space_group": "Pnma", "property": "band gap", "method": {"name": "HSE06, without phonons or spin–orbit coupling, but for the values that name the coupling", "program": "dft", "known_error": "In our tests on 56 compounds of Tl, Pb or Bi, HSE06 without spin–orbit coupling missed the measured gap by 0.5 eV on average, and was usually too wide."}, "notes": ["HSE06's band edges were sought on its k-mesh, at points where the ground state's bands lie at or near their edges, and where its own levels pointed to a narrower gap. So a place that symmetry doesn't fix is usually taken from those bands, and is only rough.", "The change that spin–orbit coupling makes to the gap is from HSE06 made self-consistent with it.", "In our tests on 16 gaps under 4 eV, HSE06 with the coupling was 0.2 eV narrower than measured on average, and it can be 1 eV narrower in an ionic crystal.", "Coordinates of k are in the reciprocal axes of the conventional cell.", "The remaining notes are on the crystal's structure and ground state.", "A crystal with this formula and space group has been made, but this one began from another, predicted structure, and needn't have the same arrangement of atoms."], "structure": {"cell": {"a": 6.552, "b": 7.051, "c": 4.814}, "sites": [["Bi", "4c", 0.1369, 0.25, 0.0356], ["F", "4c", 0.4634, 0.25, 0.8759], ["F", "8d", 0.164, 0.5594, 0.8593]], "relaxed_in": "r²SCAN", "starting_structure": "a guess, made by putting other elements into a known structure and scaling its cell"}, "values": {"band_gap_eV": 6.17, "gap_type": "indirect", "valence_top_at": "near k = (0.16, 0, 0)", "conduction_bottom_at": "near k = (0.28, 0, 0.35)", "least_direct_gap_eV": 6.28, "least_direct_gap_at": "near k = (0.2, 0, 0.22)", "band_gap_with_spin_orbit_eV": 5.03, "least_direct_gap_with_spin_orbit_eV": 5.16}, "ground_state": {"method": "r²SCAN", "program": "dft", "energy_above_hull_meV_per_atom": 0, "band_gap_eV": 5.32, "band_gap_with_spin_orbit_eV": 4.22, "magnetic_order": "none"}, "notes_on_the_results": {"notes": ["The remaining notes are on the crystal's structure and ground state.", "The crystal's relaxation began in space group Pna2_1 with 16 atoms in the primitive cell, and ended within 0.03 Å of the higher symmetry of space group Pnma."]}, "run_times": {"this_property": ["HSE06 single point with band energies, 2 runs (16 atoms): 14 s (16 k-points, bands at 4 k-points) and 23 s (36 k-points, bands at 10 k-points) on 16 vCPUs (AMD EPYC).", "HSE06+SOC single point with band energies (16 atoms, 16 k-points, bands at 4 k-points): 1.9 min on 16 vCPUs (AMD EPYC).", "Together these used 39 vCPU-minutes."]}}